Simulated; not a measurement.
{"formula": "NaBa3NbS6", "space_group": "R-3c", "property": "band gap", "method": {"name": "HSE06, without phonons or spin–orbit coupling, but for the values that name the coupling", "program": "dft", "known_error": "In our tests on 150 semiconductors to which it gave 1 to 4 eV, HSE06 missed the measured gap by 0.3 eV on average, and was up to about 1 eV too narrow in ionic ones."}, "notes": ["In our tests on 16 gaps under 4 eV, HSE06 with the coupling was 0.2 eV narrower than measured on average, and it can be 1 eV narrower in an ionic crystal."], "structure": {"cell": {"a": 11.896, "c": 14.076}, "sites": [["Na", "6a", 0, 0, 0.25], ["Ba", "18e", 0.3709, 0, 0.25], ["Nb", "6b", 0, 0, 0], ["S", "36f", 0.0244, 0.1796, 0.3966]], "relaxed_in": "r²SCAN+rVV10", "starting_structure": "a guess, made by putting other elements into another crystal's structure, and relaxing or resizing it with learned potentials"}, "values": {"band_gap_eV": 1.82, "gap_type": "direct", "valence_top_at": "Γ", "conduction_bottom_at": "Γ", "least_direct_gap_eV": 1.82, "band_gap_with_spin_orbit_eV": 1.75}, "ground_state": {"method": "r²SCAN+rVV10", "program": "dft", "energy_above_hull_meV_per_atom": 0, "band_gap_eV": 1.28, "magnetic_order": "none"}, "notes_on_the_results": {"notes": ["The gap with spin–orbit coupling is HSE06's, less the 0.07 eV that the coupling takes from the gap in r²SCAN on this structure."]}, "run_times": {"this_property": ["HSE06 single point (22 atoms, 32 k-points): 25 s on 32 vCPUs (Intel Xeon).", "r²SCAN single point, 2 runs (22 atoms): 16 s (3×3×3 k-mesh) and 28 s (80 k-points) on 4 vCPUs (Intel Xeon).", "r²SCAN single point with band energies (22 atoms, 3×3×3 k-mesh, bands at 27 k-points): 16 s on 16 vCPUs (Intel Xeon).", "r²SCAN single point with band energies (22 atoms, 3×3×3 k-mesh, bands at 9 k-points): 22 s on 4 vCPUs (Intel Xeon).", "r²SCAN+SOC single point with band energies (22 atoms, 3×3×3 k-mesh, with a search for the band edges over many further k-points): 26 s on 16 vCPUs (Intel Xeon).", "Together these used 29 vCPU-minutes.", "Of these, the runs added for a study of the band edges with spin–orbit coupling (methods run: r²SCAN, r²SCAN+SOC) used 16 vCPU-minutes.", "A calculation may also rest on runs that weren't added for it."]}}